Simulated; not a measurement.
{"material": "amorphous Si₆₁Al₂₉Ti₁₀ oxide", "family": "silicate, aluminate and oxynitride glasses", "design": {"Al": 29, "Mg": 0, "Sr": 0, "La": 0, "Y": 0, "Sc": 0, "Ta": 0, "Ti": 10, "nitrogen": 0}, "nominal_atomic_percent": {"Si": 21.37, "Al": 10.16, "Ti": 3.5, "O": 64.97}, "method": "One small cell of this glass, which a learned potential quenched from the melt. r²SCAN in the DFT code relaxed the atoms without spin, in a cell whose volume the potential had set, and HSE06 was run on the result. A gap lies between a cell's highest filled and lowest empty levels at Γ, so tail and defect states count. The formation energy is from the elements' crystals and O₂ and N₂ molecules, with no correction. The quench is many orders of magnitude faster than any real melt's, and the glass has no hydrogen or pores, so a deposited film may be denser or lighter. This composition may crystallise or unmix when it is really melted.", "check_against_measurements": "None of these values has been checked against measurements.", "atoms_in_the_cell": {"Al": 8, "O": 52, "Si": 17, "Ti": 3}, "shows_crystalline_order": false, "formation_energy_ev_per_atom": -2.96, "r2scan_gap_ev": 3.414, "hse06_gap_ev": 4.788, "relaxation": {"converged": true, "steps": 6, "energy_change_ev": -0.122, "largest_force_left_ev_per_angstrom": 0.05}, "structure_from_the_learned_potential": {"cubic_cell_side_angstrom": 10.49, "positions_angstrom": {"Al": [[7.841, 10.089, 7.452], [7.333, 0.513, 4.851], [0.73, 3.0, 4.126], [6.411, 8.279, 6.1], [7.902, 7.212, 3.309], [9.608, 6.79, 0.777], [8.859, 4.318, 2.552], [7.317, 4.585, 10.429]], "O": [[1.357, 2.123, 8.409], [7.604, 2.132, 5.418], [7.416, 5.75, 9.106], [8.849, 10.426, 3.624], [8.999, 0.014, 6.14], [6.329, 0.843, 3.426], [5.648, 3.897, 5.4], [2.596, 10.46, 7.549], [2.465, 3.374, 3.996], [6.552, 10.07, 6.181], [5.481, 0.813, 0.833], [6.627, 6.359, 2.52], [8.603, 5.226, 1.02], [10.174, 3.282, 2.746], [7.302, 2.738, 0.307], [2.802, 7.585, 7.969], [0.289, 9.116, 4.719], [0.314, 9.984, 1.918], [1.021, 1.562, 0.464], [1.223, 9.54, 10.007], [4.964, 4.261, 8.509], [3.563, 2.38, 6.989], [2.301, 4.089, 1.55], [0.168, 4.244, 5.234], [2.953, 5.353, 9.988], [6.762, 8.14, 10.21], [10.037, 6.733, 5.792], [4.805, 7.678, 6.18], [8.094, 4.765, 5.563], [3.675, 1.378, 9.475], [7.495, 8.242, 7.701], [0.399, 8.643, 7.283], [0.442, 1.348, 4.707], [9.123, 5.847, 3.542], [3.435, 5.443, 6.525], [7.61, 0.5, 8.917], [7.378, 7.948, 4.731], [8.887, 8.191, 2.049], [4.87, 6.84, 9.16], [4.634, 7.437, 1.196], [0.661, 4.047, 10.016], [0.768, 6.261, 0.901], [4.39, 9.368, 9.874], [5.512, 5.045, 0.493], [8.445, 0.363, 0.993], [2.134, 7.496, 5.506], [2.941, 0.042, 1.221], [9.444, 2.126, 9.56], [4.557, 2.868, 2.385], [4.135, 5.356, 2.828], [7.324, 3.594, 3.218], [9.208, 7.53, 9.759]], "Si": [[5.16, 8.014, 10.242], [3.332, 3.895, 2.769], [9.201, 9.863, 2.07], [2.813, 1.477, 8.087], [7.169, 3.57, 4.905], [8.143, 1.376, 10.169], [5.211, 6.076, 1.889], [1.369, 0.031, 0.809], [10.037, 0.056, 4.876], [9.552, 5.364, 5.113], [7.742, 7.356, 9.125], [4.498, 5.337, 9.592], [4.134, 0.317, 0.129], [0.504, 2.478, 9.736], [1.638, 4.996, 0.412], [3.362, 7.075, 6.511], [0.603, 7.96, 5.816]], "Ti": [[6.085, 1.983, 2.11], [1.802, 9.032, 8.344], [4.415, 3.961, 6.747]]}}, "structure_relaxed_by_dft": {"cubic_cell_side_angstrom": 10.49, "positions_angstrom": {"Al": [[7.808, 10.09, 7.445], [7.334, 0.543, 4.89], [0.695, 3.004, 4.135], [6.382, 8.291, 6.062], [7.911, 7.218, 3.311], [9.62, 6.774, 0.748], [8.835, 4.312, 2.544], [7.332, 4.582, 10.389]], "O": [[1.379, 2.094, 8.42], [7.595, 2.169, 5.441], [7.44, 5.736, 9.069], [8.869, 10.438, 3.595], [8.944, 0.023, 6.096], [6.336, 0.872, 3.456], [5.63, 3.926, 5.425], [2.619, 10.456, 7.501], [2.44, 3.384, 4.011], [6.506, 10.084, 6.195], [5.509, 0.824, 0.845], [6.609, 6.379, 2.551], [8.592, 5.226, 1.005], [10.132, 3.262, 2.757], [7.333, 2.746, 0.265], [2.812, 7.63, 7.981], [0.283, 9.108, 4.738], [0.34, 9.967, 1.894], [1.035, 1.576, 0.497], [1.264, 9.591, 9.982], [5.014, 4.24, 8.518], [3.574, 2.393, 6.998], [2.283, 4.07, 1.558], [0.144, 4.263, 5.234], [2.969, 5.321, 9.986], [6.768, 8.102, 10.208], [9.978, 6.76, 5.811], [4.792, 7.641, 6.156], [8.062, 4.801, 5.552], [3.686, 1.35, 9.472], [7.498, 8.237, 7.687], [0.395, 8.669, 7.281], [0.429, 1.344, 4.723], [9.121, 5.848, 3.534], [3.403, 5.431, 6.606], [7.608, 0.493, 8.92], [7.385, 8.002, 4.707], [8.883, 8.199, 2.028], [4.878, 6.827, 9.145], [4.619, 7.398, 1.181], [0.661, 4.042, 10.014], [0.78, 6.256, 0.879], [4.425, 9.369, 9.891], [5.545, 5.048, 0.49], [8.477, 0.364, 0.964], [2.102, 7.445, 5.544], [2.972, 0.058, 1.234], [9.471, 2.104, 9.53], [4.528, 2.844, 2.423], [4.142, 5.327, 2.839], [7.288, 3.586, 3.221], [9.218, 7.526, 9.735]], "Si": [[5.159, 7.988, 10.245], [3.31, 3.886, 2.786], [9.223, 9.872, 2.052], [2.831, 1.461, 8.081], [7.145, 3.599, 4.918], [8.167, 1.379, 10.151], [5.216, 6.062, 1.901], [1.406, 0.041, 0.803], [10.037, 0.052, 4.871], [9.533, 5.374, 5.119], [7.747, 7.342, 9.108], [4.516, 5.323, 9.593], [4.164, 0.318, 0.141], [0.531, 2.464, 9.742], [1.645, 4.981, 0.406], [3.348, 7.062, 6.54], [0.584, 7.948, 5.83]], "Ti": [[6.067, 1.997, 2.161], [1.808, 9.067, 8.322], [4.414, 3.971, 6.769]]}}, "run_times": ["a learned potential's quench at 7 K/ps in LAMMPS, 4 melts to a run, 4 runs (397 to 402 atoms): 4,614 to 5,121 s each on 4 vCPUs (AMD EPYC).", "a learned potential's quench of 6 small cells in LAMMPS (80 atoms): 282 s on 4 vCPUs (AMD EPYC).", "r²SCAN relaxation, 6 runs (77 to 80 atoms): 25 to 66 s each on 16 vCPUs (AMD EPYC, Intel Xeon).", "r²SCAN single point, 6 runs (77 to 80 atoms): 8 to 13 s each on 16 vCPUs (AMD EPYC).", "HSE06 single point, 6 runs (77 to 80 atoms): 17 to 24 s each on 16 vCPUs (AMD EPYC, Intel Xeon)."]}